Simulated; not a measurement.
{"formula": "Cs3Ir2O6", "space_group": "R-3", "property": "Bader charges", "method": {"name": "r²SCAN, with Bader's analysis of the density", "program": "our DFT code", "known_error": "In our tests on over 100 crystals, our DFT code's and VASP's mean charges of an element differed by 0.01 e in the median, and by about 0.3 e at most, in perchlorates, where our DFT code's match a calculation with all the electrons."}, "notes": ["Sites are numbered by element in the order of the structure's list, and are given only where an element's atoms differ by 0.05 e or more.", "A Bader charge is not an oxidation state: in a salt it's usually smaller, and in an alloy it also counts how the atoms share the space.", "Our own script averages the atoms' charges, and gives any maximum of the density on a bond between two like atoms of a non-metal or metalloid to those atoms.", "The values leave out spin–orbit coupling.", "The remaining notes are on the crystal's structure and ground state.", "With spin–orbit coupling a gap in r²SCAN is usually too narrow, so it needn't be nearer the real one than the gap without.", "The magnetic orders were compared without spin–orbit coupling, which is strong on Ir, and can change which is lowest.", "r²SCAN can choose the wrong magnetic order, or give one to a crystal that really has none."], "caution": "The crystal's structure or ground state is in some doubt; see the notes after the results.", "structure": {"cell": {"a": 11.847, "c": 10.776}, "sites": [["Cs", "18f", 0.0272, 0.3973, 0.3328], ["Ir", "3a", 0, 0, 0], ["Ir", "3b", 0, 0, 0.5], ["Ir", "6c", 0, 0, 0.2502], ["O", "18f", 0.0192, 0.1345, 0.3767], ["O", "18f", 0.0268, 0.1363, 0.8747]], "relaxed_in": "r²SCAN", "starting_structure": "a guess, made by putting other elements into another crystal's structure, and relaxing or resizing it with learned potentials"}, "values": {"mean_charges_e": {"Cs": 0.87, "Ir": 1.77, "O": -1.03}, "charges_of_unlike_sites_e": {"Ir1": 1.8, "Ir2": 1.82, "Ir3": 1.74}, "mean_basin_volumes_Å3": {"Cs": 34.5, "Ir": 12.8, "O": 14.7}}, "ground_state": {"method": "r²SCAN", "program": "our DFT code", "energy_above_hull_meV_per_atom": 0, "magnetic_order": "ferrimagnetic"}, "notes_on_the_results": {"notes": ["The remaining notes are on the crystal's structure and ground state.", "Its opposed Ir moments are equal, as in an antiferromagnet, and it counts as ferrimagnetic only because no symmetry relates their sites.", "In its magnetic order, a distortion shifts atoms by up to 0.03 Å, which is averaged out in the structure that is given.", "Without a U, the gap in r²SCAN of a compound with moments on an open d shell can be several times too narrow."]}, "run_times": {"this_property": ["Our DFT code, r²SCAN single point with Bader charges (22 atoms, 100 k-points, spin-polarised): 90 s on 16 vCPUs (Intel Xeon)."]}}